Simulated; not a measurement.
{"formula": "Zr(SO4)2·4H2O", "space_group": "Fddd", "property": "band gap", "method": {"name": "HSE06, without phonons or spin–orbit coupling, but for the values that name the coupling", "program": "dft", "known_error": "In our tests on crystals other than halides to which it gave 4 to 6 eV, HSE06 missed 14 measured band gaps by 0.4 eV on average, nearly always too narrow, and 28 edges of absorption by as much, either way."}, "notes": ["HSE06's band edges were sought on its k-mesh, at points where the ground state's bands lie at or near their edges, and where its own levels pointed to a narrower gap. So a place that symmetry doesn't fix is usually taken from those bands, and is only rough.", "Coordinates of k are in the reciprocal axes of the conventional cell."], "values": {"band_gap_eV": 5.85, "gap_type": "indirect, but nearly direct", "valence_top_at": "near k = (0.27, 1, 1)", "conduction_bottom_at": "zone-boundary point k = (0, 1, 0)", "least_direct_gap_eV": 5.87, "least_direct_gap_at": "zone-boundary point k = (0, 1, 0)", "band_gap_with_spin_orbit_eV": 5.85}, "structure": {"origin_choice": 2, "cell": {"a": 5.407, "b": 11.694, "c": 25.825}, "sites": [["Zr", "8a", 0.125, 0.125, 0.125], ["H", "32h", 0.064, 0.0036, 0.3079], ["H", "32h", 0.1174, 0.3553, 0.2746], ["S", "16g", 0.125, 0.125, 0.4314], ["O", "32h", 0.0958, 0.3192, 0.3089], ["O", "32h", 0.0965, 0.3569, 0.7133], ["O", "32h", 0.0966, 0.0238, 0.8528]], "relaxed_in": "r²SCAN+rVV10", "starting_structure": "a guess, made by putting other elements into another crystal's structure, and relaxing or resizing it with learned potentials"}, "ground_state": {"method": "r²SCAN+rVV10", "program": "dft", "energy_above_hull_meV_per_atom": 0, "band_gap_eV": 4.56, "magnetic_order": "none"}, "notes_on_the_results": {"notes": ["Spin–orbit coupling doesn't change the gap in r²SCAN on this structure, and so is taken not to change HSE06's."]}, "run_times": {"this_property": ["HSE06 single point with band energies (46 atoms, 15 k-points, bands at 5 k-points): 37 s on 16 vCPUs (Intel Xeon).", "r²SCAN single point (46 atoms, 20 k-points): 17 s on 4 vCPUs (Intel Xeon).", "r²SCAN single point (46 atoms, 120 k-points): 12 s on 16 vCPUs (Intel Xeon).", "r²SCAN single point with band energies, 3 runs (46 atoms, 20 k-points): from 4 s (bands at 18 k-points) to 6 s (bands at 42 k-points) on 16 vCPUs (AMD EPYC), summing to 14 s.", "r²SCAN+SOC single point with band energies (46 atoms, 20 k-points, with a search for the band edges over many further k-points): 13 s on 16 vCPUs (AMD EPYC).", "Together these used 21 vCPU-minutes.", "Of these, the runs added for a study of the band edges with spin–orbit coupling (methods run: r²SCAN, r²SCAN+SOC) used 12 vCPU-minutes.", "A calculation may also rest on runs that weren't added for it."]}}